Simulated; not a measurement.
{"material": "Pnma TiSi(001) on Ia-3 Mg₃P₂(110)", "family": "metals on semiconductors and insulators", "design": {"substrate": "Mg3P2", "film": "TiSi", "fit": 1}, "method": "One abrupt interface between two stoichiometric slabs in vacuum, at 0 K, with the film strained to the substrate. Indices are on the axes of each space group's standard setting. Each crystal was relaxed beforehand in r²SCAN+rVV10 in VASP. The learned potential PET-MAD ranked its faces and endings, and with D3 chose the arrangement, and but for magnetic metals and some other magnets set the film's thinning and inner displacements and each slab's far face, which DFT holds as they are. r²SCAN+rVV10 in our DFT code (PAW, 480 eV, dipole correction) relaxed up to 6 Å on each side of the interface, and the same atoms of each slab alone, for up to three pairs of endings. The values are those of the pair with the highest work of separation less the cost of its two cuts, which is the potential's less what the bare slabs gain in DFT. Band edges are those of the unstrained bulk crystals in HSE06, plus any spin–orbit shift from r²SCAN in VASP, lined up by the atoms' potentials in each slab's middle, and followed to the interface along any field there.", "check_against_measurements": {"summary": "The barriers were compared with published measurements on 249 pairs, whatever face was measured and with a pair's two barriers related by its measured gap, and were 0.45 eV off for electrons and 0.53 for holes (root mean square), with the largest misses on wide gaps. Their differences between two substrates under one metal beat predicting none, though for electrons only narrowly without the gaps of over 5 eV, but those between two metals on one substrate didn't: they were 0.44 eV off against 0.38, though 70% of those measured at 0.2 eV or more had the right sign. The works were compared with those of 62 pairs, mostly from liquid drops on ceramics or glass and then raised by 28% (the median by which the solid metals' calculated surface energies exceed their liquids' measured surface tensions), and were 0.76 J/m² too high on average, most of all on nitrides, SiC and diamond, and their differences were worse than predicting none (1.04 against 0.54 J/m²). The dipole is unchecked. Where two metals' barriers were calculated to differ by 0.65 eV or more, the measured difference was typically a third of that, so a ranking of metals is the calculation's, and may not hold in real contacts. The 25 electron barriers that were calculated at 0.6 eV or less, with 1.5 eV or more for holes, were 0.5 eV too low on average. About a fifth of the library was added after this comparison: most of its magnets, ordered alloys and semimetals, every crystal of over 24 atoms, and those with Pr, Nd or a noble gas. Eleven electron barriers with those metals, seven of them Cr's, were then 0.77 eV off, or 0.43 without Cr on BN, which was 2.2 eV too low. Three more were stopped unfinished.", "properties": {"electron barrier": {"bar": "missed, with an error in a change of substrate of 0.63 eV, against a bar of 0.40 and 1.31 for predicting no change", "least_change_taken_as_resolved": "0.65 eV"}, "hole barrier": {"bar": "missed, with an error in a change of substrate of 0.80 eV, against a bar of 0.40 and 1.71 for predicting no change", "least_change_taken_as_resolved": "0.8 eV"}}, "failed": {"a barrier's change between two metals on one substrate": "an error of 0.44 eV, against a bar of 0.40 and 0.38 for predicting no change", "work of separation": "an error in a change of 1.04 J/m², against a bar of 0.45 and 0.54 for predicting no change"}}, "known_limit": "Against measurements of liquid metals on crystals with a gap, this method's works of separation did worse than predicting no change. They are those of ideal, clean faces, and can be many times the measured ones, above all on diamond, SiC and nitrides.", "warnings": ["Only those faces of Mg₃P₂ that have small cells were tried, so it may have one of lower energy.", "Nothing tests how far the two crystals would react in time, or whether this interface could be grown. Other faces, endings or oxygen contents can give very different values."], "caution": "Some of these results are doubtful; see the notes after them.", "substrate": {"formula": "Mg3P2", "space_group": "Ia-3", "lattice_lengths_A": [11.969, 11.969, 11.969], "face": "(110)", "cells_in_the_ending": 1, "outer_planes_before_relaxing": "Mg₃P₃, Mg₃P at 0.5 Å, Mg₄P₃ at 2.3 Å, Mg₂P at 2.5 Å", "on_the_relaxed_bare_face": "each element's outermost atom lies at a depth of 0.0 Å for P and 0.2 Å for Mg", "hse06_gap_eV": 2.23, "r2scan_rvv10_gap_without_spin_orbit_coupling_eV": 1.91, "spin_orbit_coupling_included": false, "bare_ionisation_energy_eV": 5.44, "bare_electron_affinity_eV": 3.21}, "film": {"formula": "TiSi", "space_group": "Pnma", "lattice_lengths_A": [6.5, 3.627, 4.988], "face": "(001)", "cells_in_the_ending": 1, "outer_planes_before_relaxing": "TiSi, TiSi at 1.2 Å, TiSi at 2.5 Å", "on_the_relaxed_bare_face": "each element's outermost atom lies at a depth of 0.0 Å for Si and 0.2 Å for Ti", "note": "The lattice lengths are the unstrained crystal's, and the bare levels the strained film's.", "bare_work_function_eV": 4.05}, "fit": "9 cells of TiSi(001) on 2 of Mg₃P₂(110), with [010] along [1-1-1], in 202.6 Å² and 380 atoms; the film is strained by +0.2% and −4.7% in the plane and +1.2% along its normal", "values": {"electron_barrier_eV": 0.45, "hole_barrier_eV": 1.78, "work_of_separation_J_per_m2": 1.27, "shortest_distance_across_A": 2.27, "interface_dipole_eV": 0.38}, "standard_errors": {"electron_barrier_eV": 0.08, "hole_barrier_eV": 0.08, "interface_dipole_eV": 0.04, "shortest_distance_across_A": 0.01}, "definitions": {"electron_barrier_eV": "The substrate's conduction edge less the Fermi level.", "hole_barrier_eV": "The Fermi level less the substrate's valence edge.", "work_of_separation_J_per_m2": "The energy to part the interface into two relaxed slabs, with the film still strained.", "shortest_distance_across_A": "The shortest distance between an atom of the substrate and one of the film.", "interface_dipole_eV": "How far joining raises the film's levels against the substrate's, from where a common vacuum level puts them.", "standard_errors": "Rough allowances for tied endings, a field in a slab, charge in r²SCAN's bands or a semimetal's gap on the k-mesh. They aren't statistical, and leave out the method's own error."}, "search": ["the learned potential PET-MAD, with D3's dispersion, relaxed 32 placings of 2 pairs of endings, and has a work of separation of 1.46 J/m² for this one", "Mg₃P₂ ends, before relaxing and in one cell of its face, in Mg₃P₃, Mg₃P at 0.5 Å, Mg₄P₃ at 2.3 Å, Mg₂P at 2.5 Å", "TiSi ends, before relaxing and in one cell of its face, in TiSi, TiSi at 1.2 Å, TiSi at 2.5 Å"], "other_endings": ["in the same DFT with Mg₃P₂ ending in Mg₄P₃, Mg₂P at 0.4 Å, Mg₃P₃ at 2.2 Å, Mg₃P at 2.5 Å, which ranks 0.00 J/m² behind: electron barrier 0.28 eV, hole barrier 1.95 eV, dipole +0.46 eV and work of separation 1.27 J/m², with a bare ionisation energy of 5.54 eV for Mg₃P₂ and Si–P nearest across (its joined cell's furthest atom, of Mg, moved 2.07 Å; less sure, for a rearranged joined cell)", "another pair of endings ties with the first, in this ranking or in the potential's alone, so its values could have come first"], "bonding": "shortest distance across 2.27 Å (Si–P, the film's atom first); contacts within 1.17 times their covalent radii and 0.7 Å of both atoms' shortest: Si–P 1.5 per nm² at 2.27–2.32 Å, Ti–P 4.9 per nm² at 2.46–2.88 Å, Si–Mg 5.9 per nm² at 2.61–2.95 Å, Ti–Mg 8.4 per nm² at 2.82–3.44 Å", "structure": {"cell_A": [[10.365, 0.0, 0.0], [3.455, 19.544, 0.0], [0.0, 0.0, 46.08]], "symbols": "P Mg Mg Mg P P Mg Mg Mg P Mg Mg P Mg P P Mg P Mg Mg P Mg Mg Mg P P Mg Mg Mg P Mg Mg P Mg P P Mg P Mg Mg P Mg Mg Mg P P Mg Mg Mg P Mg Mg P Mg P P Mg P Mg Mg P Mg Mg Mg P P Mg Mg Mg P Mg Mg P Mg P P Mg P Mg Mg P Mg Mg Mg P P Mg Mg Mg P Mg Mg P Mg P P Mg P Mg Mg P Mg Mg Mg P P Mg Mg Mg P Mg Mg P Mg P P Mg P Mg Mg P Mg Mg Mg P P Mg Mg Mg P Mg Mg P Mg P P Mg P Mg Mg P Mg Mg Mg P P Mg Mg Mg P Mg Mg P Mg P P Mg P Mg Mg P Mg Mg Mg P P Mg Mg Mg P Mg Mg P Mg P P Mg P Mg Mg P Mg Mg Mg P P Mg Mg Mg P Mg Mg P Mg P P Mg P Mg Mg Ti Si Si Ti Ti Si Si Ti Ti Si Si Ti Ti Si Si Ti Ti Si Si Ti Ti Si Si Ti Ti Si Si Ti Ti Si Si Ti Ti Si Si Ti Ti Si Si Ti Ti Si Si Ti Ti Si Si Ti Ti Si Si Ti Ti Si Si Ti Ti Si Si Ti Ti Si Si Ti Ti Si Si Ti Ti Si Si Ti Ti Si Si Ti Ti Si Si Ti Ti Si Si Ti Ti Si Si Ti Ti Si Si Ti Ti Si Si Ti Ti Si Si Ti Ti Si Si Ti Ti Si Si Ti Ti Si Si Ti Ti Si Si Ti Ti Si Si Ti Ti Si Si Ti Ti Si Si Ti Ti Si Si Ti Ti Si Si Ti Ti Si Si Ti Ti Si Si Ti Ti Si Si Ti Ti Si Si Ti Ti Si Si Ti Ti Si Si Ti Ti Si Si Ti Ti Si Si Ti Ti Si Si Ti Ti Si Si Ti Ti Si Si Ti", "substrate_atoms": 200, "positions_from_the_learned_potential_A": [[1.97, 6.04, 6.77], [6.28, 9.11, 7.16], [5.91, 1.08, 7.06], [4.4, 5.84, 7.16], [4.92, 3.38, 7.04], [8.54, 8.32, 6.96], [7.32, 3.67, 7.52], [2.37, 3.72, 7.42], [9.98, 6.37, 7.3], [8.39, 1.4, 7.19], [9.5, 9.65, 8.8], [2.41, 7.29, 8.91], [5.07, 7.51, 8.91], [9.74, 2.53, 9.08], [8.75, 4.9, 9.13], [8.59, 19.52, 9.17], [7.6, 7.21, 9.11], [1.86, 2.28, 9.38], [4.47, 2.45, 9.42], [7.69, 0.14, 9.42], [8.79, 8.42, 11.09], [7.55, 3.7, 11.14], [4.53, 6.31, 11.11], [9.77, 6.02, 11.22], [1.91, 6.34, 11.28], [8.79, 1.45, 11.28], [2.39, 3.88, 11.37], [11.29, 8.78, 11.42], [0.95, 0.95, 11.43], [5.03, 3.8, 11.47], [4.42, 9.77, 13.11], [7.74, 7.52, 13.16], [8.47, 5.0, 13.18], [4.28, 2.16, 13.33], [5.18, 7.33, 13.38], [1.73, 2.44, 13.38], [9.54, 2.73, 13.44], [1.89, 9.66, 13.58], [2.63, 7.14, 13.6], [5.94, 4.89, 13.66], [8.8, 1.11, 15.3], [2.49, 3.9, 15.36], [9.4, 5.87, 15.36], [1.06, 1.01, 15.42], [8.47, 8.32, 15.5], [5.02, 3.43, 15.5], [10.97, 8.66, 15.58], [5.85, 8.37, 15.64], [6.3, 1.2, 15.64], [1.56, 6.22, 15.7], [6.08, 4.79, 17.34], [9.31, 2.41, 17.39], [1.56, 2.56, 17.42], [2.85, 7.46, 17.56], [5.18, -0.0, 17.61], [8.64, 4.89, 17.61], [4.06, 2.31, 17.67], [5.35, 7.21, 17.81], [7.97, 7.36, 17.84], [11.19, 4.98, 17.89], [5.35, 3.55, 19.53], [10.97, 8.57, 19.59], [1.06, 1.4, 19.59], [6.3, 1.11, 19.65], [8.8, 1.45, 19.73], [1.89, 6.34, 19.73], [5.85, 8.76, 19.81], [7.88, 3.9, 19.87], [4.42, 5.87, 19.87], [8.47, 8.67, 19.93], [1.0, 4.85, 21.53], [4.28, 2.68, 21.62], [5.0, 0.16, 21.68], [7.72, 7.04, 21.79], [1.75, 2.43, 21.88], [5.19, 7.4, 21.86], [2.64, 7.6, 21.85], [8.84, 4.77, 22.04], [9.56, 2.22, 22.02], [5.93, 19.54, 22.11], [1.99, 5.95, 23.7], [5.94, 8.88, 23.87], [5.95, 1.11, 23.78], [4.53, 5.99, 23.82], [5.08, 3.56, 24.02], [8.43, 8.28, 24.0], [7.62, 3.69, 24.01], [2.42, 3.47, 24.15], [9.89, 6.15, 24.02], [8.48, 1.16, 24.04], [9.1, 9.26, 26.26], [2.42, 7.31, 25.7], [5.07, 7.69, 25.99], [9.72, 2.27, 25.96], [9.02, 4.69, 25.91], [11.66, 9.54, 26.1], [7.36, 6.53, 25.66], [1.98, 2.29, 26.36], [4.68, 3.53, 26.59], [11.12, 19.09, 25.93], [8.88, 15.81, 6.77], [13.19, 18.89, 7.16], [2.46, 10.85, 7.06], [11.31, 15.61, 7.16], [11.83, 13.15, 7.04], [5.09, 18.09, 6.96], [3.87, 13.44, 7.52], [9.28, 13.49, 7.42], [6.53, 16.14, 7.3], [4.93, 11.17, 7.19], [6.05, 19.42, 8.8], [9.32, 17.06, 8.91], [11.98, 17.28, 8.91], [6.29, 12.3, 9.08], [5.3, 14.67, 9.13], [12.05, 9.75, 9.17], [4.15, 16.98, 9.11], [8.77, 12.06, 9.38], [11.38, 12.22, 9.42], [4.23, 9.91, 9.42], [5.34, 18.2, 11.09], [4.09, 13.47, 11.14], [11.44, 16.08, 11.11], [6.32, 15.8, 11.22], [8.82, 16.12, 11.28], [5.33, 11.22, 11.28], [9.3, 13.65, 11.37], [7.84, 18.55, 11.42], [7.86, 10.72, 11.43], [11.94, 13.57, 11.47], [11.33, 19.54, 13.11], [4.28, 17.29, 13.16], [5.02, 14.77, 13.18], [11.19, 11.93, 13.33], [12.09, 17.1, 13.38], [8.64, 12.22, 13.38], [6.08, 12.5, 13.44], [8.8, 19.43, 13.58], [9.54, 16.91, 13.6], [12.85, 14.66, 13.66], [5.35, 10.88, 15.3], [9.4, 13.68, 15.36], [5.94, 15.64, 15.36], [7.97, 10.79, 15.42], [5.02, 18.09, 15.5], [11.93, 13.21, 15.5], [7.52, 18.43, 15.58], [12.76, 18.15, 15.64], [2.85, 10.98, 15.64], [8.47, 16.0, 15.7], [2.63, 14.56, 17.34], [5.85, 12.18, 17.39], [8.47, 12.33, 17.42], [9.76, 17.23, 17.56], [1.73, 9.77, 17.61], [5.18, 14.66, 17.61], [10.97, 12.09, 17.67], [12.26, 16.99, 17.81], [4.51, 17.13, 17.84], [7.74, 14.75, 17.89], [12.26, 13.32, 19.53], [7.52, 18.34, 19.59], [7.97, 11.17, 19.59], [2.85, 10.88, 19.65], [5.35, 11.22, 19.73], [8.8, 16.11, 19.73], [12.76, 18.53, 19.81], [4.42, 13.68, 19.87], [11.33, 15.64, 19.87], [5.02, 18.44, 19.93], [7.81, 14.7, 21.57], [11.17, 12.33, 21.55], [11.92, 9.85, 21.64], [4.31, 16.81, 21.76], [8.57, 12.19, 21.87], [12.12, 17.07, 21.8], [9.57, 17.45, 21.87], [5.3, 14.53, 22.1], [6.0, 12.03, 22.08], [9.38, 9.74, 22.15], [8.8, 15.92, 23.74], [12.91, 18.37, 23.79], [2.4, 10.61, 23.86], [11.42, 15.58, 23.72], [11.93, 13.08, 23.87], [5.05, 18.11, 24.03], [4.03, 13.58, 24.18], [9.39, 13.43, 23.85], [6.33, 15.94, 24.09], [4.98, 11.15, 24.31], [2.8, 0.06, 25.58], [9.35, 16.35, 26.32], [11.9, 16.75, 25.82], [6.58, 12.51, 25.75], [5.36, 14.8, 26.11], [5.45, 0.8, 26.3], [4.03, 17.08, 26.4], [8.99, 13.64, 26.32], [11.11, 12.02, 26.05], [3.98, 10.3, 26.63], [4.0, 10.85, 39.2], [2.27, 9.12, 39.31], [2.27, 12.49, 38.37], [4.0, 14.32, 38.08], [2.27, 10.07, 36.84], [4.0, 11.9, 36.78], [3.99, 15.14, 35.69], [12.63, 13.33, 35.62], [4.0, 11.05, 34.35], [2.27, 9.23, 34.25], [2.27, 12.49, 33.2], [3.99, 14.31, 33.1], [2.26, 10.06, 31.84], [3.99, 11.89, 31.79], [3.99, 15.16, 30.68], [12.63, 13.32, 30.59], [3.97, 11.07, 29.47], [2.33, 9.24, 29.17], [2.36, 12.43, 28.13], [4.08, 14.23, 28.11], [4.0, 17.36, 39.2], [12.64, 15.63, 39.31], [12.63, 19.01, 38.37], [0.54, 1.29, 38.08], [12.63, 16.58, 36.84], [4.0, 18.42, 36.78], [0.54, 2.12, 35.69], [9.18, 0.3, 35.62], [4.0, 17.56, 34.35], [12.63, 15.75, 34.25], [12.63, 19.01, 33.2], [0.54, 1.28, 33.1], [12.63, 16.59, 31.82], [4.0, 18.41, 31.77], [0.54, 2.14, 30.68], [9.18, 0.31, 30.6], [3.97, 17.61, 29.43], [12.67, 15.77, 29.08], [12.69, 19.03, 28.13], [0.71, 1.14, 28.2], [10.91, 4.33, 39.2], [9.18, 2.6, 39.31], [9.18, 5.98, 38.37], [10.91, 7.81, 38.08], [9.18, 3.55, 36.84], [10.91, 5.39, 36.78], [10.9, 8.63, 35.69], [9.18, 6.81, 35.62], [10.91, 4.53, 34.35], [9.18, 2.72, 34.25], [9.18, 5.98, 33.2], [10.9, 7.79, 33.09], [9.18, 3.56, 31.82], [10.9, 5.39, 31.75], [10.91, 8.63, 30.65], [9.18, 6.76, 30.5], [10.87, 4.6, 29.35], [9.21, 2.68, 29.05], [9.16, 5.99, 27.82], [10.99, 7.8, 28.11], [10.91, 10.85, 39.2], [9.18, 9.12, 39.31], [9.18, 12.49, 38.37], [10.91, 14.32, 38.08], [9.18, 10.07, 36.84], [10.91, 11.9, 36.78], [10.9, 15.14, 35.69], [9.18, 13.33, 35.62], [10.91, 11.05, 34.35], [9.18, 9.23, 34.25], [9.18, 12.49, 33.2], [10.9, 14.31, 33.07], [9.18, 10.06, 31.82], [10.9, 11.88, 31.73], [10.93, 15.15, 30.63], [9.18, 13.31, 30.53], [10.95, 11.03, 29.31], [9.17, 9.2, 29.14], [9.14, 12.25, 28.12], [10.9, 14.18, 28.14], [10.91, 17.36, 39.2], [9.18, 15.63, 39.31], [9.18, 19.01, 38.37], [7.45, 1.29, 38.08], [9.18, 16.58, 36.84], [10.91, 18.42, 36.78], [7.45, 2.12, 35.69], [5.72, 0.3, 35.62], [10.91, 17.56, 34.35], [9.18, 15.75, 34.25], [9.18, 19.01, 33.2], [7.45, 1.28, 33.09], [9.18, 16.57, 31.8], [10.9, 18.41, 31.72], [7.46, 2.13, 30.66], [5.71, 0.28, 30.5], [10.92, 17.59, 29.26], [9.17, 15.71, 29.17], [9.09, 18.8, 28.01], [7.35, 1.17, 28.22], [7.45, 4.33, 39.2], [5.73, 2.6, 39.31], [5.72, 5.98, 38.37], [7.45, 7.81, 38.08], [5.72, 3.55, 36.84], [7.45, 5.39, 36.78], [7.45, 8.63, 35.69], [5.72, 6.81, 35.62], [7.45, 4.53, 34.35], [5.72, 2.72, 34.25], [5.72, 5.98, 33.2], [7.45, 7.78, 33.1], [5.73, 3.55, 31.83], [7.45, 5.37, 31.75], [7.45, 8.61, 30.69], [5.72, 6.77, 30.56], [7.51, 4.53, 29.34], [5.68, 2.76, 29.2], [5.74, 5.77, 28.12], [7.32, 7.72, 28.24], [7.45, 10.85, 39.2], [5.73, 9.12, 39.31], [5.72, 12.49, 38.37], [7.45, 14.32, 38.08], [5.72, 10.07, 36.84], [7.45, 11.9, 36.78], [7.45, 15.14, 35.69], [5.72, 13.33, 35.62], [7.45, 11.05, 34.35], [5.72, 9.23, 34.25], [5.72, 12.49, 33.2], [7.45, 14.3, 33.1], [5.73, 10.06, 31.85], [7.46, 11.89, 31.75], [7.44, 15.13, 30.68], [5.71, 13.32, 30.61], [7.44, 11.0, 29.38], [5.67, 9.27, 29.19], [5.68, 12.29, 28.24], [7.35, 14.17, 28.12], [7.45, 17.36, 39.2], [5.73, 15.63, 39.31], [5.72, 19.01, 38.37], [4.0, 1.29, 38.08], [5.72, 16.58, 36.84], [7.45, 18.42, 36.78], [3.99, 2.12, 35.69], [2.27, 0.3, 35.62], [7.45, 17.56, 34.35], [5.72, 15.75, 34.25], [5.72, 19.01, 33.2], [4.0, 1.27, 33.11], [5.73, 16.58, 31.84], [7.45, 18.41, 31.76], [3.97, 2.13, 30.71], [2.26, 0.29, 30.57], [7.47, 17.54, 29.41], [5.71, 15.81, 29.18], [5.74, 18.75, 28.14], [3.88, 1.17, 28.18], [4.0, 4.33, 39.2], [2.27, 2.6, 39.31], [2.27, 5.98, 38.37], [4.0, 7.81, 38.08], [2.27, 3.55, 36.84], [4.0, 5.39, 36.78], [3.99, 8.63, 35.69], [2.27, 6.81, 35.62], [4.0, 4.53, 34.35], [2.27, 2.72, 34.25], [2.27, 5.98, 33.2], [4.0, 7.78, 33.12], [2.26, 3.57, 31.86], [3.99, 5.37, 31.76], [4.0, 8.62, 30.74], [2.26, 6.8, 30.58], [3.97, 4.59, 29.37], [2.26, 2.81, 29.21], [2.23, 5.88, 28.07], [4.03, 7.61, 28.23]], "relaxed_positions_A": [[1.97, 6.04, 6.77], [6.28, 9.11, 7.16], [5.91, 1.08, 7.06], [4.4, 5.84, 7.16], [4.92, 3.38, 7.04], [8.54, 8.32, 6.96], [7.32, 3.67, 7.52], [2.37, 3.72, 7.42], [9.98, 6.37, 7.3], [8.39, 1.4, 7.19], [9.5, 9.65, 8.8], [2.41, 7.29, 8.91], [5.07, 7.51, 8.91], [9.74, 2.53, 9.08], [8.75, 4.9, 9.13], [8.59, 19.52, 9.17], [7.6, 7.21, 9.11], [1.86, 2.28, 9.38], [4.47, 2.45, 9.42], [7.69, 0.14, 9.42], [8.79, 8.42, 11.09], [7.55, 3.7, 11.14], [4.53, 6.31, 11.11], [9.77, 6.02, 11.22], [1.91, 6.34, 11.28], [8.79, 1.45, 11.28], [2.39, 3.88, 11.37], [11.29, 8.78, 11.42], [0.95, 0.95, 11.43], [5.03, 3.8, 11.47], [4.42, 9.77, 13.11], [7.74, 7.52, 13.16], [8.47, 5.0, 13.18], [4.28, 2.16, 13.33], [5.18, 7.33, 13.38], [1.73, 2.44, 13.38], [9.54, 2.73, 13.44], [1.89, 9.66, 13.58], [2.63, 7.14, 13.6], [5.94, 4.89, 13.66], [8.8, 1.11, 15.3], [2.49, 3.9, 15.36], [9.4, 5.87, 15.36], [1.06, 1.01, 15.42], [8.47, 8.32, 15.5], [5.02, 3.43, 15.5], [10.97, 8.66, 15.58], [5.85, 8.37, 15.64], [6.3, 1.2, 15.64], [1.56, 6.22, 15.7], [6.08, 4.79, 17.34], [9.31, 2.41, 17.39], [1.56, 2.56, 17.42], [2.85, 7.46, 17.56], [5.18, 0.0, 17.61], [8.64, 4.89, 17.61], [4.06, 2.31, 17.67], [5.35, 7.21, 17.81], [7.97, 7.36, 17.84], [11.19, 4.98, 17.89], [5.35, 3.55, 19.53], [10.97, 8.57, 19.59], [1.06, 1.4, 19.59], [6.3, 1.11, 19.65], [8.8, 1.45, 19.73], [1.89, 6.34, 19.73], [5.85, 8.76, 19.81], [7.88, 3.9, 19.87], [4.42, 5.87, 19.87], [8.47, 8.67, 19.93], [1.0, 4.84, 21.53], [4.28, 2.7, 21.65], [5.0, 0.17, 21.67], [7.73, 7.04, 21.81], [1.75, 2.43, 21.86], [5.19, 7.4, 21.86], [2.65, 7.61, 21.85], [8.84, 4.77, 22.04], [9.56, 2.22, 22.05], [5.93, 19.54, 22.13], [2.03, 5.94, 23.67], [5.95, 8.86, 23.91], [5.96, 1.1, 23.8], [4.58, 5.96, 23.82], [5.06, 3.53, 24.04], [8.43, 8.3, 23.99], [7.62, 3.7, 24.06], [2.38, 3.43, 24.16], [9.94, 6.2, 23.99], [8.49, 1.17, 24.05], [9.02, 9.38, 26.32], [2.45, 7.25, 25.73], [5.11, 7.6, 26.04], [9.7, 2.29, 26.01], [9.12, 4.73, 25.86], [11.61, 9.46, 26.04], [7.47, 6.59, 25.7], [1.95, 2.24, 26.36], [4.48, 3.51, 26.61], [11.13, 19.1, 25.96], [8.88, 15.81, 6.77], [13.19, 18.89, 7.16], [2.46, 10.85, 7.06], [11.31, 15.61, 7.16], [11.83, 13.15, 7.04], [5.09, 18.09, 6.96], [3.87, 13.44, 7.52], [9.28, 13.49, 7.42], [6.53, 16.14, 7.3], [4.93, 11.17, 7.19], [6.05, 19.42, 8.8], [9.32, 17.06, 8.91], [11.98, 17.28, 8.91], [6.29, 12.3, 9.08], [5.3, 14.67, 9.13], [12.05, 9.75, 9.17], [4.15, 16.98, 9.11], [8.77, 12.06, 9.38], [11.38, 12.22, 9.42], [4.23, 9.91, 9.42], [5.34, 18.2, 11.09], [4.09, 13.47, 11.14], [11.44, 16.08, 11.11], [6.32, 15.8, 11.22], [8.82, 16.12, 11.28], [5.33, 11.22, 11.28], [9.3, 13.65, 11.37], [7.84, 18.55, 11.42], [7.86, 10.72, 11.43], [11.94, 13.57, 11.47], [11.33, 19.54, 13.11], [4.28, 17.29, 13.16], [5.02, 14.77, 13.18], [11.19, 11.93, 13.33], [12.09, 17.1, 13.38], [8.64, 12.22, 13.38], [6.08, 12.5, 13.44], [8.8, 19.43, 13.58], [9.54, 16.91, 13.6], [12.85, 14.66, 13.66], [5.35, 10.88, 15.3], [9.4, 13.68, 15.36], [5.94, 15.64, 15.36], [7.97, 10.79, 15.42], [5.02, 18.09, 15.5], [11.93, 13.21, 15.5], [7.52, 18.43, 15.58], [12.76, 18.15, 15.64], [2.85, 10.98, 15.64], [8.47, 16.0, 15.7], [2.63, 14.56, 17.34], [5.85, 12.18, 17.39], [8.47, 12.33, 17.42], [9.76, 17.23, 17.56], [1.73, 9.77, 17.61], [5.18, 14.66, 17.61], [10.97, 12.09, 17.67], [12.26, 16.99, 17.81], [4.51, 17.13, 17.84], [7.74, 14.75, 17.89], [12.26, 13.32, 19.53], [7.52, 18.34, 19.59], [7.97, 11.17, 19.59], [2.85, 10.88, 19.65], [5.35, 11.22, 19.73], [8.8, 16.11, 19.73], [12.76, 18.53, 19.81], [4.42, 13.68, 19.87], [11.33, 15.64, 19.87], [5.02, 18.44, 19.93], [7.81, 14.71, 21.59], [11.18, 12.33, 21.57], [11.92, 9.85, 21.63], [4.33, 16.8, 21.78], [8.57, 12.19, 21.87], [12.14, 17.07, 21.78], [9.59, 17.46, 21.89], [5.29, 14.51, 22.12], [5.99, 12.02, 22.11], [9.39, 9.74, 22.16], [8.83, 15.91, 23.73], [12.91, 18.37, 23.81], [2.41, 10.6, 23.86], [11.44, 15.56, 23.7], [11.93, 13.06, 23.88], [5.06, 18.1, 24.03], [4.04, 13.58, 24.25], [9.39, 13.42, 23.88], [6.35, 15.92, 24.13], [4.98, 11.14, 24.34], [2.83, 0.01, 25.65], [9.4, 16.35, 26.32], [11.96, 16.77, 25.77], [6.63, 12.42, 25.84], [5.4, 14.76, 26.16], [5.47, 0.79, 26.33], [4.07, 17.05, 26.45], [9.01, 13.64, 26.34], [11.12, 11.98, 26.09], [3.97, 10.27, 26.68], [3.98, 10.85, 39.28], [2.25, 9.12, 39.39], [2.25, 12.5, 38.46], [3.98, 14.33, 38.16], [2.25, 10.07, 36.93], [3.98, 11.91, 36.86], [3.98, 15.15, 35.77], [12.61, 13.33, 35.7], [3.98, 11.05, 34.43], [2.25, 9.24, 34.33], [2.25, 12.5, 33.28], [3.97, 14.33, 33.16], [2.25, 10.05, 31.92], [3.98, 11.9, 31.85], [3.98, 15.16, 30.71], [12.62, 13.31, 30.63], [3.95, 11.07, 29.52], [2.28, 9.23, 29.21], [2.34, 12.41, 28.15], [4.05, 14.24, 28.15], [3.98, 17.37, 39.28], [12.62, 15.64, 39.39], [12.62, 19.01, 38.46], [0.52, 1.3, 38.16], [12.61, 16.59, 36.93], [3.98, 18.42, 36.86], [0.52, 2.12, 35.77], [9.16, 0.3, 35.7], [3.98, 17.57, 34.43], [12.61, 15.75, 34.33], [12.61, 19.01, 33.28], [0.52, 1.3, 33.16], [12.61, 16.57, 31.89], [3.98, 18.42, 31.83], [0.52, 2.15, 30.72], [9.16, 0.31, 30.63], [3.95, 17.6, 29.49], [12.63, 15.76, 29.13], [12.65, 18.95, 28.18], [0.64, 1.12, 28.25], [10.89, 4.34, 39.28], [9.16, 2.61, 39.39], [9.16, 5.98, 38.46], [10.89, 7.81, 38.16], [9.16, 3.56, 36.93], [10.89, 5.39, 36.86], [10.89, 8.63, 35.77], [9.16, 6.82, 35.7], [10.89, 4.54, 34.43], [9.16, 2.72, 34.33], [9.16, 5.98, 33.28], [10.89, 7.81, 33.16], [9.16, 3.56, 31.91], [10.88, 5.4, 31.82], [10.89, 8.63, 30.71], [9.16, 6.78, 30.56], [10.85, 4.61, 29.41], [9.18, 2.72, 29.08], [9.14, 5.92, 27.86], [10.94, 7.78, 28.11], [10.89, 10.85, 39.28], [9.16, 9.12, 39.39], [9.16, 12.5, 38.46], [10.89, 14.33, 38.16], [9.16, 10.07, 36.93], [10.89, 11.91, 36.86], [10.89, 15.15, 35.77], [9.16, 13.33, 35.7], [10.89, 11.05, 34.43], [9.16, 9.24, 34.33], [9.16, 12.5, 33.28], [10.89, 14.32, 33.15], [9.17, 10.05, 31.89], [10.89, 11.9, 31.82], [10.9, 15.13, 30.7], [9.17, 13.29, 30.57], [10.93, 11.07, 29.41], [9.16, 9.21, 29.15], [9.12, 12.21, 28.09], [10.89, 14.14, 28.18], [10.89, 17.37, 39.28], [9.16, 15.64, 39.39], [9.16, 19.01, 38.46], [7.43, 1.3, 38.16], [9.16, 16.59, 36.93], [10.89, 18.42, 36.86], [7.43, 2.12, 35.77], [5.7, 0.3, 35.7], [10.89, 17.57, 34.43], [9.16, 15.75, 34.33], [9.16, 19.01, 33.28], [7.43, 1.29, 33.15], [9.16, 16.55, 31.87], [10.88, 18.41, 31.8], [7.44, 2.14, 30.71], [5.7, 0.27, 30.56], [10.9, 17.6, 29.38], [9.16, 15.7, 29.17], [9.08, 18.77, 28.02], [7.38, 1.13, 28.28], [7.43, 4.34, 39.28], [5.71, 2.61, 39.39], [5.71, 5.98, 38.46], [7.43, 7.81, 38.16], [5.7, 3.56, 36.93], [7.43, 5.39, 36.86], [7.43, 8.63, 35.77], [5.7, 6.82, 35.7], [7.43, 4.54, 34.43], [5.7, 2.72, 34.33], [5.7, 5.98, 33.28], [7.43, 7.8, 33.16], [5.71, 3.53, 31.89], [7.43, 5.39, 31.82], [7.43, 8.63, 30.73], [5.71, 6.77, 30.58], [7.47, 4.58, 29.42], [5.69, 2.74, 29.2], [5.69, 5.74, 28.1], [7.34, 7.67, 28.31], [7.43, 10.85, 39.28], [5.71, 9.12, 39.39], [5.71, 12.5, 38.46], [7.43, 14.33, 38.16], [5.7, 10.07, 36.93], [7.43, 11.91, 36.86], [7.43, 15.15, 35.77], [5.7, 13.33, 35.7], [7.43, 11.05, 34.43], [5.7, 9.24, 34.33], [5.7, 12.5, 33.28], [7.43, 14.32, 33.16], [5.71, 10.05, 31.91], [7.44, 11.9, 31.82], [7.42, 15.13, 30.72], [5.7, 13.31, 30.62], [7.43, 11.03, 29.47], [5.67, 9.27, 29.19], [5.66, 12.26, 28.26], [7.32, 14.15, 28.16], [7.43, 17.37, 39.28], [5.71, 15.64, 39.39], [5.71, 19.01, 38.46], [3.98, 1.3, 38.16], [5.7, 16.59, 36.93], [7.43, 18.42, 36.86], [3.98, 2.12, 35.77], [2.25, 0.3, 35.7], [7.43, 17.57, 34.43], [5.7, 15.75, 34.33], [5.7, 19.01, 33.28], [3.98, 1.29, 33.16], [5.71, 16.56, 31.9], [7.43, 18.42, 31.83], [3.96, 2.13, 30.73], [2.24, 0.28, 30.59], [7.48, 17.55, 29.49], [5.7, 15.82, 29.19], [5.75, 18.72, 28.16], [3.87, 1.16, 28.21], [3.98, 4.34, 39.28], [2.25, 2.61, 39.39], [2.25, 5.98, 38.46], [3.98, 7.81, 38.16], [2.25, 3.56, 36.93], [3.98, 5.39, 36.86], [3.98, 8.63, 35.77], [2.25, 6.82, 35.7], [3.98, 4.54, 34.43], [2.25, 2.72, 34.33], [2.25, 5.98, 33.28], [3.98, 7.8, 33.17], [2.24, 3.55, 31.92], [3.98, 5.38, 31.82], [3.98, 8.62, 30.76], [2.24, 6.8, 30.63], [3.96, 4.58, 29.43], [2.23, 2.81, 29.22], [2.22, 5.87, 28.11], [3.99, 7.62, 28.28]], "largest_force_eV_per_A": 0.04}, "notes_on_the_results": {"warnings": ["The joined cell has rearranged, moving an atom of P in Mg₃P₂ by 1.6 Å, and another search could end elsewhere."]}, "run_times": ["structure search with the learned potential PET-MAD and D3 (380 atoms): 1,121 s on 16 vCPUs (AMD EPYC).", "r²SCAN+rVV10 potentials and edges of a bulk crystal in our DFT code (40 atoms): 16 s on 16 vCPUs (Intel Xeon).", "HSE06 band edges of a bulk crystal in our DFT code (40 atoms): 53 s on 16 vCPUs (Intel Xeon).", "r²SCAN+rVV10 relaxation of a slab in our DFT code, 2 runs (380 atoms): 1,043 to 1,873 s each on 60 vCPUs (AMD EPYC, Intel Xeon).", "r²SCAN+rVV10 single point of a slab in our DFT code, 2 runs (380 atoms): 945 to 1,220 s each on 60 vCPUs (Intel Xeon).", "r²SCAN+rVV10 relaxation of a slab in our DFT code, 3 runs (180 to 200 atoms): 385 to 537 s each on 16 vCPUs (Intel Xeon).", "r²SCAN+rVV10 single point of a slab in our DFT code, 3 runs (180 to 200 atoms): 106 to 326 s each on 16 vCPUs (Intel Xeon).", "r²SCAN+rVV10 relaxation of a slab in our DFT code, with no result as it stopped with an error, 4 runs: 713 to 900 s each on 16 vCPUs (Intel Xeon)."]}